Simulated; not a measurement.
{"reaction": "Si(CH3)3(NHSi(CH3)3) + Si(NH2)4 → Si(CH3)3(NHSi(NH2)3) + Si(CH3)3(NH2)", "site": "Si(NH2)4 stands for an amino group. The surface is silicon nitride.", "what": "Exchange. It breaks Si–N and H–N, and makes Si–N and H–N.", "about": "In area-selective deposition, unwanted growth often starts at a few sites or flaws of the surface that should stay bare. This is one first reaction at such a site, of a precursor, a fragment of one, an inhibitor, a co-reactant or a by-product. The second reactant is a small molecule that stands for one site of a surface, and its other groups only cap the bonds that would go on into the solid. It's free in the gas, so it lacks the solid's stiffness, crowding and neighbouring sites, and a cap that bends round and binds can set a value or a trend. Each molecule is taken as a monomer, though some dimerise, as many of Al's do. The entropies and rates are those of two free molecules, so they don't give a chance of sticking to a surface. The reaction was listed by rule, so the same pair may react faster in another way, and its molecules may never have been made. A complex may be held by a cap, and needn't be the lowest. Formulas show which atoms were joined at the start, and no multiple bonds.", "method": {"program": "PySCF 2.15.1, in Gaussian basis sets with density fitting. Elements beyond Kr have scalar-relativistic core potentials, and lighter ones no relativity.", "search": "The learned potential OrbMol-v2 searched each molecule's shapes, conformers and spins. It sought the path from random guesses with the bonds half made, and by drawing the free molecules together, and followed each saddle down on both sides. Isomers of one complex are taken to interconvert freely.", "structures": "The lowest few forms of each molecule and the lowest path's saddles were relaxed in ωB97X-D3(BJ), in def2-TZVP with def2-SVP on C and H. So were that path's intermediates, and the reactants' complex and the deepest one where the potential binds them by over 34 kJ/mol, in one whole spin. That functional also gave the harmonic vibrations (by finite differences), the dipoles, the Mayer bond orders and the Hirshfeld charges, whose free atoms are spherical, spin-restricted Hartree–Fock ones.", "energies": "Single points on those structures in def2-TZVPD, with no counterpoise correction. ωB97M-V is the main method, and each molecule has the spin that is lowest in it. Open shells are unrestricted, and so is a singlet saddle, pair's complex or molecule with a partly filled d shell, where ωB97X-D3(BJ) finds that lower. Those states were tested for stability only in that functional, from which the others start. The d⁰ molecules of Cr, Ru and Os were tested too, unless a doubt says otherwise, but are taken as open shells only where all four functionals prefer that by 8 kJ/mol or more, since exact exchange favours it. Other singlet molecules are restricted and untested. r²SCAN has no exact exchange, and usually puts barriers too low. Spin–orbit coupling is left out, but for the levels of free O, OH and halogen atoms, which are from separate first-order PBE0 runs in our DFT code.", "thermal_terms": "Ideal gases at 1 bar, of rigid rotors with unscaled harmonic vibrations, each in one conformer. The entropy of modes under about 100 cm⁻¹ is damped by Grimme's formula. All the methods share these terms.", "rates": "Transition-state theory from the free reactants over each saddle, with Eckart's tunnelling. That is in series with their meeting, as hard spheres 5 Å across, and with the products' parting, by detailed balance with such a meeting (or for a single product, with its falling apart at kT/h). They're forward rates, in the limit of high pressure, with any complex in a steady state. An error of 10 kJ/mol changes one eightfold at 300 °C. The shared entropies' error can be tenfold too, and isn't in the spread."}, "known_errors": ["Against measurements on small molecules, ωB97M-V missed three of our five marks. Its reaction enthalpies are off by 7 kJ/mol on average (8%) in 27 cases with no transition metal, which passed, and by 20 (24%) in 14 with one, which missed. Its 16 rates of abstraction are off threefold on average, which passed. Its 12 other rates are off twentyfold, and their changes between like cases by 106%, which missed. The worst are its only two of transition metals: Ti(NMe2)4 with NH3 is ten million times too slow, for no known reason, and Fe(CO)4 with H2, which changes spin, 20,000 times too fast. Its 20 activation energies are off by 7 kJ/mol (42%), which missed. In that order CCSD(T), which lacks that Ti case, is off by 6%, 16%, elevenfold, eightfold and 21%. Four more cases have no calculated rate. Nearly all the rates are of silanes and germanes, and none is of Mo, W, Ru, Rh or Ir, nor of an exchange between centres, a silylation, an addition to an oxo or a transfer of O.", "In 47 random cases with a rate, most of them small, a separate search from other random starts gave one over ten times higher in 1 (2%), by 300,000 times, and over ten times lower in 2.", "DFT refines only the potential's lowest saddle for a stage, unless that fails. ", "No site's model was checked against a measurement on a surface. So a small difference between two sites may be chance."], "molecules": {"Si(CH3)3(NHSi(CH3)3)": {"spin": "singlet", "reacting_bonds": ["Si–N 1.73 Å, order 1.08"], "charges_e": ["Si +0.42"], "dipole_D": 0.46, "symmetry_number": 2}, "Si(NH2)4": {"spin": "singlet", "reacting_bonds": ["H–N 1.01 Å, order 0.95"], "dipole_D": 0.01, "symmetry_number": 4}, "Si(CH3)3(NHSi(NH2)3)": {"spin": "singlet", "reacting_bonds": ["Si–N 1.74 Å, order 1.07"], "charges_e": ["Si +0.42"], "dipole_D": 0.67, "symmetry_number": 1}, "Si(CH3)3(NH2)": {"spin": "singlet", "reacting_bonds": ["H–N 1.01 Å, order 0.95"], "dipole_D": 0.75, "symmetry_number": 1}}, "reaction_enthalpy_at_298_K_kJ_mol": {"ωB97M-V": 1.2, "PW6B95-D3(BJ)": 1.7, "PBE0-D3(BJ)": 1.3, "r²SCAN-D4": 0.7, "range": "1.0 kJ/mol, of values near zero", "signs": "too near zero to tell"}, "of_which_zero_point_kJ_mol": -1.1, "reaction_entropy_at_298_K_J_mol_K": 22.5, "ωB97M-V_reaction_free_energy_at_1_bar_kJ_mol": {"100 °C": -7.1, "200 °C": -9.3, "300 °C": -11.4, "400 °C": -13.5}, "paths": [{"whole_spin": "singlet", "tries": 224, "path": "The lowest found. A lower one may exist.", "stages": [{"saddle_between": "the reactants' complex and the products' complex, by descents on the potential, whose saddle is like this one", "imaginary_mode_cm-1": "354i", "enthalpy_over_the_free_reactants_at_298_K_kJ_mol": {"ωB97M-V": 159.3, "PW6B95-D3(BJ)": 158.1, "PBE0-D3(BJ)": 147.9, "r²SCAN-D4": 151.0, "range": "11.4 kJ/mol, 7% of their mean size", "signs": "agree"}, "of_which_zero_point_kJ_mol": 2.3, "entropy_at_298_K_J_mol_K": -197.2, "parting": ["Si–N 1.87 Å, order 0.79", "H–N 1.56 Å, order 0.20"], "forming": ["Si–N 2.30 Å, order 0.45", "H–N 1.11 Å, order 0.67"], "charge_on_the_first_reactants_atoms_e": 0.18, "structure_Å": "C 0.00 0.00 0.00; H -0.08 -1.08 0.22; H -0.98 0.47 0.19; H 0.71 0.46 0.71; Si 0.56 0.31 -1.76; C 2.39 0.54 -2.13; H 2.92 -0.31 -1.67; H 2.82 1.48 -1.75; H 2.58 0.47 -3.22; C 0.38 -1.44 -2.52; H 0.62 -1.46 -3.60; H 1.08 -2.14 -2.02; H -0.63 -1.87 -2.40; N -0.71 1.14 -2.86; H -0.19 1.62 -3.61; Si -2.31 0.58 -3.37; C -3.23 2.11 -3.91; H -3.29 2.84 -3.09; H -4.25 1.87 -4.23; H -2.72 2.60 -4.76; C -2.18 -0.61 -4.81; H -1.59 -0.16 -5.62; H -1.70 -1.56 -4.52; H -3.18 -0.83 -5.20; C -3.15 -0.19 -1.89; H -4.16 -0.52 -2.16; H -3.24 0.55 -1.08; H -2.60 -1.06 -1.51; N 0.40 2.52 -1.16; H -0.69 1.97 -2.12; H 0.27 2.68 -0.16; Si 1.03 3.86 -1.99; N 1.28 3.25 -3.63; H 1.40 3.99 -4.32; H 2.06 2.61 -3.73; N 0.07 5.26 -2.33; H -0.77 5.16 -2.88; H -0.10 5.90 -1.56; N 2.38 4.51 -1.15; H 2.88 5.32 -1.49; H 2.96 3.92 -0.58"}], "lowest_complexes_found": [{"what": "the reactants' complex", "enthalpy_over_the_free_reactants_at_298_K_kJ_mol": {"ωB97M-V": -26.9, "PW6B95-D3(BJ)": -26.6, "PBE0-D3(BJ)": -30.8, "r²SCAN-D4": -28.0, "range": "4.2 kJ/mol, 15% of their mean size", "signs": "agree"}, "entropy_at_298_K_J_mol_K": -170.0, "parting": ["Si–N 1.73 Å, order 1.05", "H–N 1.01 Å, order 0.92"], "forming": ["Si–N 3.85 Å, order 0.00", "H–N 2.35 Å, order 0.04"], "charge_on_the_first_reactants_atoms_e": -0.02}]}], "rates": {"°C": [100, 200, 300, 400], "log10_rate_constant_cm3_per_molecule_and_s": {"ωB97M-V": [-39.1, -34.3, -31.2, -29.0], "PW6B95-D3(BJ)": [-38.9, -34.2, -31.1, -28.9], "PBE0-D3(BJ)": [-37.5, -33.0, -30.1, -28.1], "r²SCAN-D4": [-37.9, -33.4, -30.4, -28.3], "range": [1.6, 1.3, 1.1, 0.9]}, "ωB97M-V_log10_chance_per_collision": [-29.5, -24.8, -21.7, -19.6], "ωB97M-V_limited_at_300_°C_by": "a saddle", "ωB97M-V_tunnelling_factor_at_the_highest_saddle": [1.1, 1.1, 1.0, 1.0]}, "run_times": ["search over shapes, conformers and spins, with the learned potential OrbMol-v2, 2 runs (25 to 28 atoms): 87 to 100 s each on 16 vCPUs (AMD EPYC, Intel Xeon).", "ωB97X-D3(BJ) relaxations and vibrations, and single points in four functionals, in PySCF, 3 runs (13 to 28 atoms): 249 to 2,268 s each on 8 vCPUs (AMD EPYC, Intel Xeon).", "search over shapes, conformers and spins, with the learned potential OrbMol-v2, 2 runs (13 to 16 atoms): 22 to 44 s each on 4 vCPUs (AMD EPYC, Intel Xeon).", "ωB97X-D3(BJ) relaxations and vibrations, and single points in four functionals, in PySCF (25 atoms): 1,131 s on 16 vCPUs (AMD EPYC).", "search for a reaction's path, with the learned potential OrbMol-v2, 2 runs (41 atoms): 1,841 to 2,476 s each on 16 vCPUs (AMD EPYC).", "ωB97X-D3(BJ) saddle search and vibrations, and single points in four functionals, in PySCF (41 atoms): 5,073 s on 32 vCPUs (AMD EPYC).", "ωB97X-D3(BJ) relaxation of a complex, its vibrations, and single points in four functionals, in PySCF (41 atoms): 5,778 s on 32 vCPUs (AMD EPYC)."]}